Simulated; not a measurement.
{"material": "Fdd2 TiP₂S₆(110) on Fm-3m SrPo(100)", "family": "junctions of semiconductors and insulators", "design": {"substrate": "SrPo", "film": "TiP2S6", "fit": 1}, "method": "One abrupt interface between two stoichiometric slabs in vacuum, at 0 K, with the film strained to the substrate. Indices are on the axes of each space group's standard setting. Each crystal was relaxed beforehand in r²SCAN+rVV10 in VASP. The learned potential PET-MAD ranked its faces and endings, and with D3 chose the arrangement, and but for magnetic metals and some other magnets set the film's thinning and inner displacements and each slab's far face, which DFT holds as they are. r²SCAN+rVV10 in our DFT code (PAW, 480 eV, dipole correction) relaxed up to 6 Å on each side of the interface, and the same atoms of each slab alone, for up to three pairs of endings. The values are those of the pair with the highest work of separation less the cost of its two cuts, which is the potential's less what the bare slabs gain in DFT. Band edges are those of the unstrained bulk crystals in HSE06, plus any spin–orbit shift from r²SCAN in VASP, lined up by the atoms' potentials in each slab's middle, and followed to the interface along any field there.", "check_against_measurements": {"summary": "The valence offsets were compared with published measurements on 103 pairs, whatever face was measured, and the conduction offsets on 40, many of them derived from measured gaps. They were 0.91 and 0.93 eV off (root mean square). Half of the valence offsets were within 0.38 eV, but 19 missed by over 1 eV, and the worst by 3.9 eV. Sorted afterwards, those with a face that is said to be made neutral by a partly filled plane, or with a warning of a field, did no better than predicting no change, and those with a gap of over 6 eV were about 1.2 eV off. The work and the dipole are unchecked. About a fifth of the library was added after this comparison: most of its magnets, ordered alloys and semimetals, every crystal of over 24 atoms, and those with Pr, Nd or a noble gas.", "properties": {"valence offset": {"bar": "missed, with a mean error in a change of 0.92 eV, against a bar of 0.35 and 1.76 for predicting no change", "least_change_taken_as_resolved": "0.95 eV"}, "conduction offset": {"bar": "missed, with a mean error in a change of 0.70 eV, against a bar of 0.35 and 1.42 for predicting no change", "least_change_taken_as_resolved": "0.95 eV"}}}, "warnings": ["Nothing tests how far the two crystals would react in time, or whether this interface could be grown. Other faces, endings or oxygen contents can give very different values."], "caution": "Some of these results are doubtful; see the notes after them.", "substrate": {"formula": "SrPo", "space_group": "Fm-3m", "lattice_lengths_A": [6.816, 6.816, 6.816], "face": "(100)", "cells_in_the_ending": 1, "outer_planes_before_relaxing": "SrPo, SrPo at 3.4 Å", "on_the_relaxed_bare_face": "each element's outermost atom lies at a depth of 0.0 Å for Po and 0.2 Å for Sr", "hse06_gap_eV": 1.49, "r2scan_rvv10_gap_without_spin_orbit_coupling_eV": 1.92, "spin_orbit_coupling_included": true, "bare_ionisation_energy_eV": 3.98, "bare_electron_affinity_eV": 2.49}, "film": {"formula": "TiP2S6", "space_group": "Fdd2", "lattice_lengths_A": [7.633, 11.07, 21.064], "face": "(110)", "cells_in_the_ending": 1, "outer_planes_before_relaxing": "S₂, S₄ at 0.4 Å, P at 0.8 Å, P at 1.6 Å (the cut goes through a plane of PS₆, and leaves it partly filled, with S₂)", "on_the_relaxed_bare_face": "each element's outermost atom lies at a depth of 0.0 Å for S, 0.5 Å for P and 1.5 Å for Ti", "note": "The lattice lengths are the unstrained crystal's, and the bare levels the strained film's.", "hse06_gap_eV": 2.33, "r2scan_rvv10_gap_without_spin_orbit_coupling_eV": 1.57, "spin_orbit_coupling_included": false, "bare_ionisation_energy_eV": 7.17, "bare_electron_affinity_eV": 4.84}, "fit": "1 cell of TiP₂S₆(110) on 6 of SrPo(100), with [1-10] along [001], in 139.4 Å² and 180 atoms; the film is strained by +1.4% and −2.9% in the plane and +0.5% along its normal", "values": {"valence_offset_eV": -2.34, "conduction_offset_eV": -1.51, "work_of_separation_J_per_m2": 0.26, "shortest_distance_across_A": 3.18, "interface_dipole_eV": 0.84, "alignment": "a broken gap (type III), with the lower conduction edge in TiP₂S₆ and the higher valence edge in SrPo"}, "standard_errors": {}, "definitions": {"valence_offset_eV": "The film's valence edge less the substrate's.", "conduction_offset_eV": "The film's conduction edge less the substrate's.", "work_of_separation_J_per_m2": "The energy to part the interface into two relaxed slabs, with the film still strained.", "shortest_distance_across_A": "The shortest distance between an atom of the substrate and one of the film.", "interface_dipole_eV": "How far joining raises the film's levels against the substrate's, from where a common vacuum level puts them."}, "search": ["the learned potential PET-MAD, with D3's dispersion, relaxed 32 placings, and has a work of separation of 0.39 J/m² for this one", "SrPo ends, before relaxing and in one cell of its face, in SrPo, SrPo at 3.4 Å", "TiP₂S₆ ends, before relaxing and in one cell of its face, in S₂, S₄ at 0.4 Å, P at 0.8 Å, P at 1.6 Å (the cut goes through a plane of PS₆, and leaves it partly filled, with S₂)"], "other_endings": [], "bonding": "shortest distance across 3.18 Å (S–Sr, the film's atom first); contacts within 1.17 times their covalent radii and 0.7 Å of both atoms' shortest: S–Sr 4.3 per nm² at 3.18–3.45 Å", "structure": {"cell_A": [[4.819, 4.819, 0.0], [-14.458, 14.458, 0.0], [0.0, 0.0, 53.76]], "symbols": "Sr Po Sr Po Sr Po Sr Po Sr Po Sr Po Sr Po Sr Po Sr Po Sr Po Sr Po Sr Po Sr Po Sr Po Sr Po Sr Po Sr Po Sr Po Sr Po Sr Po Sr Po Sr Po Sr Po Sr Po Sr Po Sr Po Sr Po Sr Po Sr Po Sr Po Sr Po Sr Po Sr Po Sr Po Sr Po Sr Po S S S S S S P P Ti Ti P P S S S S S S S S S S S S P P Ti Ti P P S S S S S S S S S S S S P P Ti Ti P P S S S S S S S S S S S S P P Ti Ti P P S S S S S S S S S S S S P P Ti Ti P P S S S S S S S S S S S S P P Ti Ti P P S S S S S S", "substrate_atoms": 72, "positions_from_the_learned_potential_A": [[-7.24, 12.06, 7.53], [-9.65, 14.46, 7.41], [-9.64, 9.65, 10.82], [-7.23, 12.05, 10.85], [-7.23, 12.05, 14.22], [-4.82, 9.64, 14.22], [-9.64, 9.64, 17.63], [-7.23, 12.05, 17.63], [-7.26, 12.08, 21.07], [-4.8, 14.43, 20.98], [-4.8, 14.42, 24.31], [-7.23, 12.03, 24.45], [-7.24, 16.88, 7.53], [4.81, 4.83, 7.41], [-9.64, 14.46, 10.82], [-7.23, 16.87, 10.85], [-7.23, 16.87, 14.22], [-9.64, 9.64, 14.22], [-9.64, 14.46, 17.63], [-7.23, 16.87, 17.63], [-7.26, 16.89, 21.08], [-9.64, 14.44, 21.02], [-9.79, 14.55, 24.59], [-7.18, 16.73, 24.41], [-2.42, 7.24, 7.53], [-4.83, 9.65, 7.41], [-4.82, 4.83, 10.82], [-2.41, 7.23, 10.85], [-2.41, 7.23, 14.22], [-0.0, 4.82, 14.22], [-4.82, 4.82, 17.63], [-2.41, 7.23, 17.63], [-2.38, 7.21, 21.03], [-4.81, 4.82, 21.01], [-4.72, 4.76, 24.47], [-2.41, 7.24, 24.36], [-2.42, 12.06, 7.53], [-4.83, 14.46, 7.41], [-4.82, 9.65, 10.82], [-2.41, 12.05, 10.85], [-2.41, 12.05, 14.22], [-0.0, 9.64, 14.22], [-4.82, 9.64, 17.63], [-2.41, 12.05, 17.63], [-7.2, 7.2, 21.07], [-4.83, 9.65, 20.99], [-4.82, 9.65, 24.32], [-7.18, 7.19, 24.49], [2.4, 2.42, 7.53], [-0.01, 4.83, 7.41], [-0.0, 0.01, 10.82], [2.41, 2.41, 10.85], [-12.05, 16.87, 14.22], [-9.64, 14.46, 14.22], [0.0, 0.0, 17.63], [2.41, 2.41, 17.63], [-12.03, 16.87, 20.9], [-14.42, 14.46, 20.98], [-14.29, 14.48, 24.85], [2.46, 2.57, 24.05], [2.4, 7.24, 7.53], [-0.01, 9.65, 7.41], [-0.0, 4.83, 10.82], [2.41, 7.23, 10.85], [2.41, 7.23, 14.22], [4.82, 4.82, 14.22], [-0.0, 4.82, 17.63], [2.41, 7.23, 17.63], [-2.34, 2.39, 21.02], [0.01, 4.85, 20.97], [0.08, 4.83, 24.46], [-2.31, 2.42, 24.3], [-5.26, 6.7, 46.35], [-7.91, 8.78, 46.29], [-3.65, 10.22, 46.17], [-6.5, 13.06, 45.95], [-10.27, 11.5, 45.8], [-9.26, 15.16, 45.81], [-2.3, 11.55, 45.84], [-7.95, 13.86, 44.84], [-4.61, 14.2, 44.83], [-9.78, 15.55, 43.58], [-9.4, 12.29, 44.18], [-2.4, 12.01, 43.64], [-9.12, 17.74, 42.97], [-10.66, 13.41, 43.0], [-7.48, 14.75, 43.09], [-8.42, 10.88, 43.18], [-5.84, 8.61, 43.1], [2.67, 5.33, 43.02], [-4.35, 12.5, 43.19], [-12.02, 16.3, 43.16], [-0.62, 4.6, 42.87], [0.59, 7.83, 42.72], [-3.19, 6.7, 42.78], [-1.93, 10.37, 42.53], [3.37, 3.53, 42.51], [-2.05, 5.42, 41.71], [0.85, 5.83, 41.37], [-5.21, 7.02, 41.45], [-3.54, 3.92, 41.04], [3.3, 3.51, 40.29], [-3.82, 8.62, 40.11], [-4.85, 5.05, 40.02], [-1.15, 6.12, 40.03], [2.12, 7.31, 39.9], [4.79, 4.8, 39.85], [-6.17, 10.98, 39.82], [1.42, 4.08, 39.79], [-6.9, 7.6, 39.78], [-9.42, 10.24, 39.7], [-8.19, 13.51, 39.57], [-11.94, 12.41, 39.58], [-10.71, 16.17, 39.53], [-5.6, 9.09, 39.34], [-10.82, 11.09, 38.54], [-7.92, 11.48, 38.22], [-9.11, 17.51, 38.23], [-7.5, 14.4, 37.9], [-5.49, 9.19, 37.14], [-12.6, 14.29, 36.95], [-8.81, 15.55, 36.86], [-9.93, 11.79, 36.87], [-6.66, 12.99, 36.74], [-4.0, 10.48, 36.69], [-0.49, 2.2, 36.66], [-7.36, 9.75, 36.63], [3.6, 3.64, 36.62], [1.07, 6.28, 36.54], [-2.51, 4.73, 36.42], [-1.45, 8.45, 36.43], [-5.03, 7.39, 36.37], [0.07, 0.31, 36.18], [-0.33, 7.12, 35.38], [-2.24, 2.7, 35.07], [-3.44, 8.72, 35.07], [-1.82, 5.62, 34.74], [0.19, 0.41, 33.98], [-2.1, 10.33, 33.79], [-3.13, 6.76, 33.7], [0.57, 7.83, 33.71], [-0.99, 4.21, 33.58], [1.68, 1.7, 33.53], [-4.45, 12.7, 33.5], [3.13, 5.79, 33.47], [-5.18, 9.32, 33.46], [-7.71, 11.95, 33.38], [-6.47, 15.23, 33.26], [-10.23, 14.13, 33.27], [-8.99, 17.89, 33.21], [-3.89, 10.8, 33.02], [-9.11, 12.8, 32.22], [-6.21, 13.23, 31.92], [-12.2, 14.43, 31.92], [-10.62, 11.31, 31.57], [-3.93, 10.73, 30.8], [-10.73, 16.02, 30.79], [-11.91, 12.46, 30.52], [-8.21, 13.5, 30.56], [-9.81, 9.88, 30.41], [-2.25, 11.68, 30.12], [1.57, 4.0, 30.15], [-5.72, 11.43, 30.26], [0.66, 0.66, 30.2], [-1.65, 3.15, 30.15], [-0.76, 7.06, 30.2], [-4.16, 5.42, 30.38], [-3.69, 8.76, 30.34], [-12.39, 16.51, 29.78], [-3.08, 4.16, 29.18], [-0.19, 4.25, 28.57], [-1.52, 9.45, 29.75], [0.14, 7.58, 28.49], [-11.91, 16.49, 27.6], [-1.09, 8.92, 27.5], [-2.3, 5.02, 27.52], [0.97, 6.07, 27.42], [-10.38, 17.72, 27.42], [0.54, 2.73, 27.03], [-11.81, 14.59, 26.99]], "relaxed_positions_A": [[-7.24, 12.06, 7.53], [-9.65, 14.46, 7.41], [-9.64, 9.65, 10.82], [-7.23, 12.05, 10.85], [-7.23, 12.05, 14.22], [-4.82, 9.64, 14.22], [-9.64, 9.64, 17.63], [-7.23, 12.05, 17.63], [-7.25, 12.06, 21.1], [-4.81, 14.44, 21.02], [-4.82, 14.43, 24.38], [-7.25, 12.04, 24.55], [-7.24, 16.88, 7.53], [4.81, 4.83, 7.41], [-9.64, 14.46, 10.82], [-7.23, 16.87, 10.85], [-7.23, 16.87, 14.22], [-9.64, 9.64, 14.22], [-9.64, 14.46, 17.63], [-7.23, 16.87, 17.63], [-7.25, 16.86, 21.09], [-9.65, 14.44, 21.06], [-9.75, 14.49, 24.57], [-7.23, 16.77, 24.46], [-2.42, 7.24, 7.53], [-4.83, 9.65, 7.41], [-4.82, 4.83, 10.82], [-2.41, 7.23, 10.85], [-2.41, 7.23, 14.22], [0.0, 4.82, 14.22], [-4.82, 4.82, 17.63], [-2.41, 7.23, 17.63], [-2.39, 7.24, 21.04], [-4.8, 4.83, 21.03], [-4.76, 4.82, 24.43], [-2.39, 7.25, 24.44], [-2.42, 12.06, 7.53], [-4.83, 14.46, 7.41], [-4.82, 9.65, 10.82], [-2.41, 12.05, 10.85], [-2.41, 12.05, 14.22], [0.0, 9.64, 14.22], [-4.82, 9.64, 17.63], [-2.41, 12.05, 17.63], [-7.22, 7.22, 21.1], [-4.82, 9.64, 21.02], [-4.84, 9.65, 24.37], [-7.21, 7.19, 24.57], [2.4, 2.42, 7.53], [-0.01, 4.83, 7.41], [-0.0, 0.01, 10.82], [2.41, 2.41, 10.85], [-12.05, 16.87, 14.22], [-9.64, 14.46, 14.22], [0.0, 0.0, 17.63], [2.41, 2.41, 17.63], [-12.05, 16.87, 20.9], [-14.44, 14.45, 21.07], [-14.32, 14.48, 24.81], [2.46, 2.57, 24.1], [2.4, 7.24, 7.53], [-0.01, 9.65, 7.41], [-0.0, 4.83, 10.82], [2.41, 7.23, 10.85], [2.41, 7.23, 14.22], [4.82, 4.82, 14.22], [0.0, 4.82, 17.63], [2.41, 7.23, 17.63], [-2.36, 2.41, 21.02], [0.01, 4.85, 21.0], [0.08, 4.88, 24.41], [-2.3, 2.47, 24.35], [-5.29, 6.67, 46.37], [-7.93, 8.76, 46.32], [-3.68, 10.19, 46.2], [-6.53, 13.04, 45.98], [-10.29, 11.47, 45.82], [-9.28, 15.14, 45.84], [-2.32, 11.53, 45.87], [-7.98, 13.84, 44.87], [-4.64, 14.17, 44.86], [-9.8, 15.53, 43.61], [-9.42, 12.27, 44.21], [-2.43, 11.98, 43.66], [-9.14, 17.72, 42.99], [-10.68, 13.38, 43.03], [-7.51, 14.72, 43.11], [-8.44, 10.85, 43.2], [-5.87, 8.59, 43.13], [2.64, 5.3, 43.05], [-4.38, 12.48, 43.21], [-12.04, 16.27, 43.19], [-0.64, 4.58, 42.89], [0.56, 7.81, 42.74], [-3.22, 6.68, 42.81], [-1.96, 10.35, 42.56], [3.35, 3.51, 42.54], [-2.08, 5.4, 41.74], [0.82, 5.81, 41.39], [-5.24, 7.0, 41.48], [-3.57, 3.9, 41.07], [3.27, 3.49, 40.32], [-3.84, 8.59, 40.14], [-4.87, 5.03, 40.04], [-1.17, 6.09, 40.05], [2.09, 7.29, 39.93], [4.76, 4.78, 39.88], [-6.19, 10.96, 39.85], [1.39, 4.05, 39.81], [-6.92, 7.58, 39.8], [-9.45, 10.21, 39.72], [-8.21, 13.49, 39.6], [-11.97, 12.39, 39.61], [-10.73, 16.15, 39.55], [-5.63, 9.07, 39.36], [-10.85, 11.06, 38.56], [-7.94, 11.46, 38.25], [-9.14, 17.48, 38.26], [-7.52, 14.38, 37.92], [-5.51, 9.16, 37.16], [-12.63, 14.27, 36.98], [-8.84, 15.52, 36.88], [-9.95, 11.77, 36.89], [-6.69, 12.96, 36.77], [-4.02, 10.45, 36.72], [-0.52, 2.18, 36.69], [-7.39, 9.73, 36.65], [3.57, 3.62, 36.65], [1.05, 6.25, 36.56], [-2.54, 4.71, 36.44], [-1.48, 8.43, 36.45], [-5.06, 7.37, 36.39], [0.05, 0.29, 36.2], [-0.36, 7.1, 35.4], [-2.27, 2.68, 35.09], [-3.46, 8.7, 35.1], [-1.85, 5.59, 34.76], [0.16, 0.38, 34.0], [-2.13, 10.31, 33.82], [-3.16, 6.74, 33.72], [0.54, 7.8, 33.74], [-1.01, 4.18, 33.61], [1.65, 1.67, 33.56], [-4.48, 12.67, 33.53], [3.11, 5.77, 33.49], [-5.21, 9.29, 33.49], [-7.73, 11.93, 33.4], [-6.5, 15.2, 33.28], [-10.26, 14.1, 33.29], [-9.02, 17.86, 33.23], [-3.92, 10.78, 33.04], [-9.15, 12.77, 32.25], [-6.24, 13.2, 31.94], [-12.25, 14.43, 31.92], [-10.65, 11.29, 31.59], [-3.89, 10.71, 30.82], [-10.75, 16.01, 30.84], [-11.94, 12.44, 30.55], [-8.23, 13.46, 30.58], [-9.84, 9.86, 30.43], [-2.21, 11.63, 30.16], [1.54, 4.01, 30.24], [-5.69, 11.44, 30.29], [0.66, 0.65, 30.2], [-1.63, 3.15, 30.19], [-0.72, 7.0, 30.21], [-4.15, 5.39, 30.41], [-3.69, 8.73, 30.37], [-12.39, 16.53, 29.8], [-3.06, 4.14, 29.21], [-0.18, 4.31, 28.61], [-1.48, 9.37, 29.79], [0.18, 7.58, 28.5], [-11.9, 16.55, 27.63], [-1.08, 8.88, 27.51], [-2.29, 5.02, 27.56], [1.01, 6.08, 27.42], [-10.43, 17.85, 27.51], [0.53, 2.77, 27.09], [-11.78, 14.67, 27.01]], "largest_force_eV_per_A": 0.038}, "notes_on_the_results": {"known_limit": "Our DFT code often warns that a k-mesh, which is shifted off Γ, lacks the crystal's symmetry. For 107 bulk crystals with that warning, the HSE06 gaps were within 0.1 eV of VASP's. Its effect on the slabs is untested. SrPo's gap here, which adds spin–orbit shifts from r²SCAN in VASP to HSE06's edges at a set of k-points, is probably wider than HSE06's own. ", "warnings": ["The slab of TiP₂S₆ carries a field, by which its levels are put 0.22 eV lower at the interface than in its middle. The values are less sure for that.", "Alone, the slab of TiP₂S₆ has states deep in its gap, as a face that isn't fully reconstructed does. Its bare levels, the dipole and the work may therefore be far from a real surface's, and so may the line-up where the crystals hardly bond.", "The gap is broken only by edges that were corrected afterwards, with no charge allowed to follow.", "The joined cell has next to no gap in r²SCAN, so the offsets depend on how the states there are filled.", "The joined cell has rearranged, moving an atom of Ti in TiP₂S₆ by 1.5 Å, and another search could end elsewhere.", "Alone, the slab of TiP₂S₆ has rearranged, moving an atom of Ti by 1.5 Å, much as in the joined cell. Its bare levels are that slab's, and the work is measured against it."]}, "run_times": ["structure search with the learned potential PET-MAD and D3 (180 atoms): 339 s on 16 vCPUs (Intel Xeon).", "r²SCAN+rVV10 potentials and edges of a bulk crystal in our DFT code (2 atoms): 3 s on 16 vCPUs (AMD EPYC).", "HSE06 band edges of a bulk crystal in our DFT code (2 atoms): 10 s on 16 vCPUs (AMD EPYC).", "r²SCAN+rVV10 potentials and edges of a bulk crystal in our DFT code (18 atoms): 48 s on 16 vCPUs (Intel Xeon).", "HSE06 band edges of a bulk crystal in our DFT code (18 atoms): 22 s on 16 vCPUs (AMD EPYC).", "r²SCAN+rVV10 relaxation of a slab in our DFT code (180 atoms): 5,543 s on 60 vCPUs (AMD EPYC).", "r²SCAN+rVV10 single point of a slab in our DFT code (180 atoms): 2,414 s on 60 vCPUs (Intel Xeon).", "r²SCAN+rVV10 relaxation of a slab in our DFT code (72 atoms): 1,345 s on 16 vCPUs (Intel Xeon).", "r²SCAN+rVV10 single point of a slab in our DFT code (72 atoms): 693 s on 16 vCPUs (Intel Xeon).", "r²SCAN+rVV10 relaxation of a slab in our DFT code (108 atoms): 211 s on 16 vCPUs (Intel Xeon).", "r²SCAN+rVV10 single point of a slab in our DFT code (108 atoms): 116 s on 16 vCPUs (Intel Xeon)."]}